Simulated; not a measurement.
{"property": "nucleation of a metal on a surface: a small cluster, flat against heaped", "metal": "Re", "atoms": 5, "substrate": "bare ZrN(100)", "series": ["Re clusters on bare ZrN(100), by the number of atoms", "Clusters of 5 atoms on bare ZrN(100), by the metal", "Clusters of 5 Re atoms, by the substrate"], "slab": "The slab was cut from the bulk crystal, with 4 atomic layers. The lowest 2 are held at the bulk's places. Its cell has 104 atoms. ", "method": "Plane-wave PAW DFT, with a dipole correction, a 3×3 k-mesh and 0.15 eV of Gaussian smearing, from which the energies are extrapolated to none. r²SCAN+rVV10 (cutoff 510 eV) chose the structures. RPBE (510 eV) and PBEsol (510 eV) relaxed those again wherever they give a value, with no wider search. All are on r²SCAN+rVV10's lattice. In the DFT code each final energy had a search for lower electronic states with collinear spins, which doesn't try every magnetic order. There is no spin–orbit, zero-point or thermal term, and no vibrations were calculated. The free atom is in each method's lowest state, which needn't be the real atom's.", "search": "The learned potentials PET-MAD-S v1.6.0 and PET-OMat-S v1.0.0 (with D3) and a third one relaxed 470 random, grown and altered starts, and any that split or came within 4.3 Å of its periodic image was dropped. r²SCAN+rVV10 at 450 eV on a 2×2 k-mesh shifted off Γ began to relax 20 of their low structures, and went on with 2, of which 2 had the full settings. A potential also chose some of the relaxations' steps, but every structure here ends on DFT's own forces (at most 0.06 eV/Å, or 0.08 in the other relaxed methods).", "definitions": "A cluster is heaped if an atom sits on top of others, or stands over 1.2 Å above one and clearly further from the slab, so an upright one counts. Any other is called flat, and can be tilted, puckered or even three-dimensional. Either may be a saddle. One under which a bond of the slab has parted counts apart, as reacted. Reactions, alloying and defects weren't searched for. But for their difference, the energies are of the lower of flat and heaped, and a positive binding is a gain.", "known_errors": "This method missed our own marks against measurements. In r²SCAN+rVV10, dimers' binding on metals had a median error of 47% (0.09 eV; always guessing the measured median gives 34%), too strong in 6 of 14, with the right sign in 10 of 11 changes over 0.1 eV. Lone atoms' binding, nearly all on metals, had a median error of 26% (0.53 eV; always guessing the measured median gives 15%), too strong in 21 of 26, with the right sign in 48 of 62 changes over 0.1 eV. Whether the flat cluster of six is the lower gave the observed wetting in 50 of 59 pairs, and wrongly said 'wets' in 9 and 'does not wet' in 0, while guessing that metals alone are wetted gets 50. No nitride, silica or passivated face was among these. A search of twice the effort from another seed, on 25 random pairs of this sort, ended over 0.1 eV lower for 8 of 129 structures and as much higher for 1 (by at most 1.2 eV, or 11% of that one's binding against free atoms). It found 6 forms that the first hadn't, and missed 3. With a denser mesh (and a metal one layer thicker) or a wider sheet, the binding per atom of 12 clusters of four against free atoms moved by at most 0.09 eV (2%). Heaped less flat moved by at most 0.11 eV (10% of its mean size), but for one case whose new search missed the lowest heap, by 2.0 eV.", "doubts": ["Some of these results are doubtful; see the notes after them."], "note": "Its flat form's atoms differ in height by 1.0 Å, so that form isn't a level layer.", "energies_eV": {"heaped less flat, for the whole cluster (positive if flat is lower)": {"r²SCAN+rVV10": -1.37, "RPBE": -1.29, "PBEsol": -1.32}, "binding per atom, against lone adatoms": {"r²SCAN+rVV10": 1.73, "RPBE": 1.72, "PBEsol": 1.89}, "binding of the last atom, against a lone adatom": {"r²SCAN+rVV10": 2.66, "RPBE": 2.78, "PBEsol": 2.64}, "energy per atom over the bulk metal": {"r²SCAN+rVV10": 2.02, "RPBE": 1.91, "PBEsol": 2.07}, "binding per atom, against free atoms": {"r²SCAN+rVV10": 5.94, "RPBE": 5.13, "PBEsol": 6.71}, "binding against two clusters, of 3 and 2 atoms": {"r²SCAN+rVV10": 4.02, "RPBE": 4.0, "PBEsol": 4.22}}, "agreement_on_the_sign": {"heaped less flat, for the whole cluster (positive if flat is lower)": "all 3 methods agree", "binding per atom, against lone adatoms": "all 3 methods agree"}, "structures_in_r²SCAN+rVV10": {"surface_cell_ang": [[11.67, 0.0], [0.0, 11.67]], "flat": {"shape": "planar", "raised_atoms": 0, "distances_between_neighbours_ang": [2.36, 2.37, 2.45, 2.45, 2.49, 2.66], "each_atom's_nearest_in_the_slab_ang": ["N 2.03", "N 2.01", "Zr 2.71", "N 2.03", "N 2.01"], "heights_over_the_clean_slab's_highest_atom_but_H_ang": [1.8, 1.8, 2.83, 1.8, 1.8], "largest_move_of_a_slab_atom_but_H_ang": 0.33, "bader_charge_e": -1.17, "atoms'_Hirshfeld_moments_muB": [0.0, 0.8, 0.2, 0.0, 0.8], "moment_of_the_cell_muB": 2.0, "work_function_eV": 4.03, "binding_within_the_cluster_lifted_off_and_frozen_eV": 14.22, "binding_of_that_frozen_cluster_to_the_slab_eV": 14.1, "distance_to_its_periodic_image_ang": 7.7, "atoms_from_its_middle_ang": ["Re 0.20 1.47 -0.20", "Re 2.19 0.04 -0.21", "Re -1.93 1.28 0.82", "Re -1.27 -0.75 -0.20", "Re 0.81 -2.03 -0.21"], "nearest_slab_atoms_ang": ["N 2.75 0.11 -2.14", "N 0.96 -2.58 -2.14", "N 0.04 1.92 -2.17", "N -1.76 -0.78 -2.17", "Zr 0.48 -0.32 -2.26", "Zr -2.29 1.52 -1.85", "Zr -1.36 -3.12 -2.02", "Zr 2.36 2.46 -2.02", "Zr 3.29 -2.19 -2.05", "Zr -0.38 4.17 -2.02", "Zr -4.00 -1.27 -2.02"]}, "heaped": {"shape": "three-dimensional", "raised_atoms": 1, "distances_between_neighbours_ang": [2.47, 2.47, 2.47, 2.48, 2.57, 2.57, 2.57, 2.58], "each_atom's_nearest_in_the_slab_ang": ["N 2.05", "N 2.05", "N 2.05", "N 2.05", "Zr 3.71"], "heights_over_the_clean_slab's_highest_atom_but_H_ang": [1.82, 1.83, 1.82, 1.83, 3.5], "largest_move_of_a_slab_atom_but_H_ang": 0.18, "bader_charge_e": -1.2, "atoms'_Hirshfeld_moments_muB": [0.0, 0.7, 0.0, -0.7, 0.0], "moment_of_the_cell_muB": 0.0, "work_function_eV": 3.82, "binding_within_the_cluster_lifted_off_and_frozen_eV": 15.25, "binding_of_that_frozen_cluster_to_the_slab_eV": 14.45, "distance_to_its_periodic_image_ang": 8.1, "atoms_from_its_middle_ang": ["Re 0.36 -1.77 -0.34", "Re 1.79 0.37 -0.33", "Re -0.36 1.77 -0.34", "Re -1.79 -0.37 -0.33", "Re 0.00 0.00 1.34"], "nearest_slab_atoms_ang": ["N 0.45 -2.25 -2.33", "N -0.45 2.25 -2.33", "N -2.25 -0.45 -2.33", "N 2.25 0.45 -2.33", "Zr 0.00 0.00 -2.37", "Zr -1.83 -2.75 -2.14", "Zr 1.83 2.75 -2.14", "Zr -2.75 1.83 -2.14", "Zr 2.75 -1.83 -2.14", "Zr -4.48 -0.90 -2.15", "Zr 4.48 0.90 -2.16", "Zr 0.90 -4.48 -2.14", "Zr -0.90 4.48 -2.14"]}}, "lone_adatom": {"binding_against_the_free_atom_eV": {"r²SCAN+rVV10": 4.21, "RPBE": 3.41, "PBEsol": 4.82}, "in_r²SCAN+rVV10": {"each_atom's_nearest_in_the_slab_ang": ["N 1.94"], "heights_over_the_clean_slab's_highest_atom_but_H_ang": [1.66], "largest_move_of_a_slab_atom_but_H_ang": 0.28, "bader_charge_e": -0.82, "atoms'_Hirshfeld_moments_muB": [0.6], "moment_of_the_cell_muB": 0.7, "work_function_eV": 2.59}}, "free_atom's_unpaired_electrons": {"r²SCAN+rVV10": 5.0, "RPBE": 5.0, "PBEsol": 5.0}, "bulk_metal_cohesive_energy_eV": {"r²SCAN+rVV10": 7.96, "RPBE": 7.05, "PBEsol": 8.79}, "clean_slab_in_r²SCAN+rVV10": {"work_function_eV": 2.29}, "other_runs": "Those of the lone adatom, the clean slab and the other references are in this pair's record of two atoms, and each smaller cluster's in its own.", "notes_on_the_results": {"doubts": ["The program questioned the state or energy of the heaped cluster in RPBE (density_in_vacuum)."]}, "run_times": ["relaxations with a learned potential, and not DFT, 5 runs (109 atoms): 2 to 19 s each on one shared H100.", "search for a cluster's structures on the learned potential PET-MAD-S v1.6.0 (109 atoms): 584 s on 8 vCPUs (AMD EPYC).", "search for a cluster's structures on the learned potential PET-OMat-S v1.0.0 (109 atoms): 482 s on 8 vCPUs (AMD EPYC).", "r²SCAN+rVV10 points of a first look at a cluster, in the DFT code, 8 runs (109 atoms): 17 to 32 s each on one H100.", "r²SCAN+rVV10 points of a first look at a cluster (first steps chosen on PET-OMat-S v1.0.0, corrected to them), in the DFT code, 6 runs (109 atoms): 22 to 36 s each on one H100.", "r²SCAN+rVV10 points of a first look at a cluster (first steps chosen on PET-MAD-S v1.6.0, corrected to them), in the DFT code, 6 runs (109 atoms): 25 to 44 s each on one H100.", "r²SCAN+rVV10 points that relax a cluster (first steps chosen on PET-MAD-S v1.6.0, corrected to them), in the DFT code, 2 runs (109 atoms): 32 to 55 s each on one H100.", "r²SCAN+rVV10 points that relax a cluster, with the search for lower states (first steps chosen on PET-MAD-S v1.6.0, corrected to them), in the DFT code, 2 runs (109 atoms): 103 to 131 s each on one H100.", "RPBE points that relax a cluster, with the search for lower states (first steps chosen on PET-MAD-S v1.6.0, corrected to them), in the DFT code, 2 runs (109 atoms): 66 to 92 s each on one H100.", "PBEsol points that relax a cluster, with the search for lower states (first steps chosen on PET-MAD-S v1.6.0, corrected to them), in the DFT code, 2 runs (109 atoms): 56 to 60 s each on one H100.", "r²SCAN+rVV10 single points of a cluster lifted off its slab, with the search for lower states, in the DFT code, 2 runs (5 atoms): 20 to 36 s each on one H100."]}